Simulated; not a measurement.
{"series": "The size of Ta on a site of Hf in crystals with a gap, at the charge -1", "what_changes": "the host", "about": "These values are gathered from the members' own records, and the series may have further members that aren't given here. A pair of members is compared in the methods that have both. The methods disagree on it if two put it in opposite orders, each by more than any stated margin, and it's otherwise too close to tell if one is within that margin. Signs are counted likewise. A percentage is null where the mean size is within the margin. Agreement between methods doesn't show that they're right.", "quantities": [{"quantity": "the relaxation volume with the Fermi level tied to the valence band's edge, in Å³", "methods_and_checks": ["Plane-wave PAW DFT, from supercells' stresses, with each method on its own lattice. Against measurements, and as a share of their mean size, HSE06 missed the volumes of 12 dopants in Si, Ge, GaAs and diamond by 20% on average, the pressure shifts of 16 levels in Si, Ge, GaAs and InP by 19%, and the traceless dipoles of 6 defects in Si and diamond by 26%, with every clear sign right. Most of those levels' shifts are largely the band's own. No other host was checked, and so no oxide or nitride."], "members": [{"member": "monoclinic HfO2", "HSE06": 1.3, "DD-r²SCAN": 3.0, "r²SCAN": 2.2}, {"member": "polar Hf0.5Zr0.5O2 with its cations ordered", "HSE06": 1.0, "DD-r²SCAN": 1.7, "r²SCAN": 1.1}, {"member": "polar orthorhombic HfO2", "HSE06": 1.4, "DD-r²SCAN": 2.0, "r²SCAN": 1.5}], "agreement": {"margin": 0.7, "all methods": {"on_each_member's_sign": {"agree": 3, "disagree": 0}, "on_each_pair's_order": {"agree": 0, "disagree": 0, "too_close_to_tell": 3}}, "DD-r²SCAN against HSE06": {"on_each_member's_sign": {"agree": 3, "disagree": 0}, "on_each_pair's_order": {"agree": 0, "disagree": 0, "too_close_to_tell": 3}, "mean_difference": 1.0, "mean_absolute_difference_as_percent_of_the_mean_size": 81.1, "mean_absolute_difference_in_changes_between_members_as_percent_of_their_mean_size": null}, "r²SCAN against HSE06": {"on_each_member's_sign": {"agree": 3, "disagree": 0}, "on_each_pair's_order": {"agree": 0, "disagree": 0, "too_close_to_tell": 3}, "mean_difference": 0.367, "mean_absolute_difference_as_percent_of_the_mean_size": 29.7, "mean_absolute_difference_in_changes_between_members_as_percent_of_their_mean_size": null}}}]}